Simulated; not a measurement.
{"property": "how strain changes a point defect's energies", "host": "anatase TiO2", "formula": "TiO2", "defect": "Al on a site of Ti paired with N on a site of O", "symbol": "Al_Ti–N_O", "method": "Plane-wave PAW DFT, in a supercell of 162 sites with one k-point away from Γ, Gaussian smearing of 0.01 eV and no symmetry, at 0 K and without vibrations, dispersion or spin–orbit coupling. Each charge starts from its own lowest site, structure and spin, which a search of many sites, rebonded shapes and random moves had found in r²SCAN and HSE06, without strain and with an older build. HSE06 relaxed the atoms to 0.005 eV/Å without strain, and to 0.01 at each strain of the series. DD-r²SCAN and r²SCAN each moved the atoms again, without strain. Each method has its own lattice and elastic constants, and its cutoff's middle is 510 eV in HSE06, 570 eV in DD-r²SCAN and 570 eV in r²SCAN. DD-r²SCAN is a dielectric-dependent global hybrid on r²SCAN, whose 16.6% of exact exchange is the inverse of r²SCAN's optical permittivity. Each relaxed cell was searched for lower electronic states, with an open shell's net spin held. A strained one starts from the unstrained structure and magnetic order, so another form may come lower under strain. Dipoles come from the stress less the perfect supercell's, averaged over the defect's own symmetry. Charged formation energies have Kumagai and Oba's correction, with r²SCAN's static permittivity and its slope in the strain. Their dipoles take the band edge's own slope, in place of the program's estimated offset.", "known_error": "Against measurements, and as a share of their mean size, HSE06 missed the volumes of 12 dopants in Si, Ge, GaAs and diamond by 20% on average, the pressure shifts of 16 levels in Si, Ge, GaAs and InP by 19%, and the traceless dipoles of 6 defects in Si and diamond by 26%, with every clear sign right. Most of those levels' shifts are largely the band's own. No other host was checked, and so no oxide or nitride.", "definitions": "Strain and stress are positive in tension. The conventional cell's a lies along x and its b in the plane of x and y, and tensors are listed as xx, yy, zz, yz, xz and xy. The elastic dipole is minus the formation energy's slope in the strain, with the atoms' chemical potentials fixed. The relaxation volume is that energy's slope in the pressure, where 1 Å³ is 6.24 meV/GPa. It's the crystal's change of volume at a fixed number of sites. An atom's listed neighbours are only its nearest, and may leave out bonds that are over about a tenth longer. A charged defect's values depend on where its electrons go, and have the Fermi level tied to the valence band's top unless they name the conduction band. Where a strain splits either edge, dipoles and slopes take its mean, while the series takes the highest valence state and the lowest conduction one. Under biaxial strain the crystal is a film on the named plane with a free face, and under uniaxial stress a bar along the named direction with free sides, both by linear elasticity. Slopes are for the printed orientation under each equivalent plane or direction. The series takes at each sign the one that lowers the energy most, as if the defect could turn. Each charge is oriented and turned by itself, so the difference of two charges' printed slopes needn't be a level's. The values hold only for the printed form and its copies under the host's symmetry. Any form on an unlike site or along an unlike bond wasn't strained, though it can lie close in energy and have slopes of the other sign.", "notes": ["This host's static permittivity grows quickly under tension, and its inverse is extrapolated linearly, so charged states' values there are less sure.", "At the charge -2: In the search this pair lay above its separated parts at every Fermi level, so it isn't bound, and would last only while they can't move.", "By the search it can also take the charge +6, at which it wasn't strained.", "All the methods share a supercell and k-point that needn't have the host's symmetry. Where an unpaired electron has nearly equal orbitals to choose from, that can pick one or turn the dipole."], "host_crystal": {"space_group": "I4_1/amd", "a_b_c_Å": {"HSE06": [3.759, 3.759, 9.586], "DD-r²SCAN": [3.758, 3.758, 9.541], "r²SCAN": [3.777, 3.777, 9.581]}, "volume_per_atom_Å3": {"HSE06": 11.29, "DD-r²SCAN": 11.23, "r²SCAN": 11.39}, "bulk_modulus_GPa": {"HSE06": 201, "DD-r²SCAN": 204, "r²SCAN": 189}, "elastic_constants_in_HSE06_GPa": {"C11": 371, "C12": 164, "C13": 159, "C33": 227, "C44": 53, "C66": 67}, "band_gap_eV": {"HSE06": 3.71, "DD-r²SCAN": 4.0, "r²SCAN": 2.52}, "gap_under_pressure_meV_per_GPa": {"HSE06": -1.3, "DD-r²SCAN": -1.5, "r²SCAN": -3.4}, "dipole_to_add_per_unit_charge_for_the_conduction_band_in_HSE06_eV": [3.4, 3.4, -2.6, 0.0, 0.0, 0.0]}, "states": [{"charge": 4, "net_spin_μB": 0, "structure_in_HSE06": {"point_group_within_0.1_Å": "1", "in_words": "One Al has 4 O at 1.74 to 1.82 Å and 1 O at 2.07 Å, and lies 0.38 Å from a site of Ti, which in the perfect crystal has 6 neighbours at a mean 1.94 Å. One N lies between the sites, with 2 O at 1.24 to 1.25 Å. A site of O, which in the perfect crystal has 3 neighbours at a mean 1.94 Å, is empty, with 2 Ti at 2.12 to 2.21 Å and 1 Al at 2.25 Å from its middle. The host's other largest moves are O by 0.76 Å, O by 0.64 Å, O by 0.48 Å and O by 0.35 Å.", "nearest_atoms_Å": ["Al 0.78 1.33 0.20", "N -1.35 -0.47 0.09", "O -2.56 -0.77 0.11", "O -1.22 0.77 0.14", "O 0.52 2.98 -0.27", "O 2.47 0.99 0.57", "O 0.56 -2.26 -1.43", "O 0.69 0.88 -1.56", "O 0.47 1.07 1.98", "Ti 0.62 -0.72 -2.41", "Ti 0.59 -3.01 0.22"]}, "Bader_charges_and_volumes_in_HSE06": "Al +2.58 e and 3.5 Å³; N +0.61 e and 8.9 Å³; the perfect host's O -1.23 e and 13.6 Å³; the perfect host's Ti +2.45 e and 6.8 Å³", "elastic_dipole_eV": {"HSE06": [15.9, 28.4, 22.5, 1.2, 0.0, -1.4], "DD-r²SCAN": [14.5, 24.1, 20.9, 0.9, 0.0, -1.3], "r²SCAN": [14.0, 23.2, 20.1, 0.8, 0.0, -1.2]}, "relaxation_volume_Å3": {"HSE06": 17.8, "DD-r²SCAN": 15.9, "r²SCAN": 16.6}, "relaxation_volume_with_the_Fermi_level_at_the_conduction_band_Å3": {"HSE06": 17.0, "DD-r²SCAN": 15.0, "r²SCAN": 14.4}, "slopes_of_the_formation_energy": {"meV_per_%_of_biaxial_strain": {"(0 0 1)": {"HSE06": -129, "DD-r²SCAN": -94, "r²SCAN": -78}}, "meV_per_%_of_strain_under_uniaxial_stress": {"[1 0 0]": {"HSE06": 24, "DD-r²SCAN": 20, "r²SCAN": 23}, "[0 1 0]": {"HSE06": -127, "DD-r²SCAN": -95, "r²SCAN": -87}}}}, {"charge": 1, "net_spin_μB": 1, "structure_in_HSE06": {"point_group_within_0.04_Å": "m", "in_words": "One Al has 4 O at 1.77 to 1.88 Å and 1 N at 1.88 Å, and lies 0.47 Å from a site of Ti, which in the perfect crystal has 6 neighbours at a mean 1.94 Å. One N lies between the sites, with 1 O at 1.32 Å, 1 Al at 1.88 Å and 1 Ti at 1.94 Å. A site of O, which in the perfect crystal has 3 neighbours at a mean 1.94 Å, is empty, with 2 Ti at 2.22 to 2.23 Å and 1 Al at 2.34 Å from its middle. The host's other largest moves are O by 0.33 Å, Ti by 0.31 Å and Ti by 0.30 Å. The largest moments, in μB, are 0.57 on N and 0.30 on O.", "nearest_atoms_Å": ["Al 0.00 1.12 0.75", "N 0.00 -0.02 -0.75", "O 0.00 0.68 -1.87", "O 0.01 2.69 -0.08", "O 0.00 0.86 2.52", "O 1.85 0.87 0.92", "O -1.85 0.88 0.92", "Ti -0.01 -1.30 -2.21", "Ti 0.00 -3.26 0.51"]}, "Bader_charges_and_volumes_in_HSE06": "Al +2.57 e and 3.4 Å³; N -0.58 e and 14.0 Å³", "elastic_dipole_eV": {"HSE06": [3.0, 14.5, 12.9, -0.1, 0.0, 0.0], "DD-r²SCAN": [2.4, 13.8, 13.0, 0.1, 0.0, 0.0], "r²SCAN": [2.3, 13.5, 12.1, 0.1, 0.0, 0.0]}, "relaxation_volume_Å3": {"HSE06": 9.0, "DD-r²SCAN": 8.8, "r²SCAN": 9.0}, "relaxation_volume_with_the_Fermi_level_at_the_conduction_band_Å3": {"HSE06": 8.8, "DD-r²SCAN": 8.5, "r²SCAN": 8.5}, "slopes_of_the_formation_energy": {"meV_per_%_of_biaxial_strain": {"(0 0 1)": {"HSE06": 5, "DD-r²SCAN": 19, "r²SCAN": 19}}, "meV_per_%_of_strain_under_uniaxial_stress": {"[1 0 0]": {"HSE06": 72, "DD-r²SCAN": 76, "r²SCAN": 74}, "[0 1 0]": {"HSE06": -68, "DD-r²SCAN": -61, "r²SCAN": -59}}}}, {"charge": -2, "net_spin_μB": 0, "structure_in_HSE06": {"point_group_within_0.1_Å": "m", "in_words": "One N has 2 Ti at 1.80 to 1.86 Å and 1 Al at 1.94 Å, and lies on a site of O, which in the perfect crystal has 3 neighbours at a mean 1.94 Å. One Al has 5 O at 1.89 to 1.95 Å and 1 N at 1.94 Å, and lies on a site of Ti, which in the perfect crystal has 6 neighbours at a mean 1.94 Å.", "nearest_atoms_Å": ["N 0.95 0.00 0.18", "Al -0.95 0.00 -0.19", "Ti 2.71 0.00 -0.18", "Ti 0.94 0.00 2.04", "O -2.80 0.00 0.18", "O -0.96 1.87 -0.58", "O -0.96 -1.87 -0.58", "O -0.94 0.00 -2.13", "O -0.98 0.00 1.76"]}, "Bader_charges_and_volumes_in_HSE06": "N -1.52 e and 15.3 Å³; Al +2.59 e and 3.3 Å³", "elastic_dipole_eV": {"HSE06": [5.5, 2.0, -3.6, 0.0, 0.3, 0.0], "DD-r²SCAN": [5.0, 1.4, -4.0, 0.0, 0.3, 0.0], "r²SCAN": [4.6, 1.0, -4.4, 0.0, 0.2, 0.0]}, "relaxation_volume_Å3": {"HSE06": -0.6, "DD-r²SCAN": -1.0, "r²SCAN": -1.6}, "relaxation_volume_with_the_Fermi_level_at_the_conduction_band_Å3": {"HSE06": -0.2, "DD-r²SCAN": -0.6, "r²SCAN": -0.5}, "slopes_of_the_formation_energy": {"meV_per_%_of_biaxial_strain": {"(0 0 1)": {"HSE06": -126, "DD-r²SCAN": -121, "r²SCAN": -120}}, "meV_per_%_of_strain_under_uniaxial_stress": {"[1 0 0]": {"HSE06": -71, "DD-r²SCAN": -70, "r²SCAN": -70}, "[0 1 0]": {"HSE06": -29, "DD-r²SCAN": -27, "r²SCAN": -27}}}}], "levels": [{"transition": "(+4/+1)", "above_the_valence_band_eV": {"HSE06": 2.28, "DD-r²SCAN": 2.3, "r²SCAN": 1.48}, "growth_of_its_distance_from_the_valence_band_meV_per_GPa": {"HSE06": -18, "DD-r²SCAN": -15, "r²SCAN": -16}, "growth_of_its_distance_from_the_conduction_band_meV_per_GPa": {"HSE06": 17, "DD-r²SCAN": 13, "r²SCAN": 12}}, {"transition": "(+1/-2)", "above_the_valence_band_eV": {"HSE06": 2.41, "DD-r²SCAN": 2.48, "r²SCAN": 1.57}, "growth_of_its_distance_from_the_valence_band_meV_per_GPa": {"HSE06": -20, "DD-r²SCAN": -20, "r²SCAN": -22}, "growth_of_its_distance_from_the_conduction_band_meV_per_GPa": {"HSE06": 19, "DD-r²SCAN": 19, "r²SCAN": 19}}], "agreement_of_the_methods": "Each of the defect's volumes and slopes has 3 methods. Of the 18 that aren't close to zero, they agree on every sign, and their range is a median 11% of the largest size. They agree on the order of the charges' volumes.", "series_in_HSE06": {"hydrostatic_pressure": {"volume_change_%": [-1.5, 0.0, 1.5], "pressure_GPa": [3.09, 0.0, -2.93], "band_gap_eV": [3.703, 3.708, 3.711], "charge_+4": {"change_in_formation_energy_meV": [323, 0, -357], "the_same_at_the_conduction_band_meV": [304, 0, -344], "mean_distance_from_Al_to_its_4_nearest_O_Å": [1.78, 1.787, 1.796], "mean_distance_from_N_to_its_2_nearest_O_Å": [1.245, 1.246, 1.247]}, "charge_+1": {"change_in_formation_energy_meV": [166, 0, -171], "the_same_at_the_conduction_band_meV": [161, 0, -168], "mean_distance_from_Al_to_its_4_nearest_O_Å": [1.819, 1.828, 1.837], "mean_distance_from_N_to_its_1_nearest_O_Å": [1.322, 1.321, 1.321]}, "charge_-2": {"change_in_formation_energy_meV": [-14, 0, 5], "mean_distance_from_N_to_its_2_nearest_Ti_Å": [1.827, 1.83, 1.834], "mean_distance_from_Al_to_its_5_nearest_O_Å": [1.91, 1.92, 1.93]}, "(+4/+1)_above_the_valence_band_eV": [2.225, 2.277, 2.339], "(+1/-2)_above_the_valence_band_eV": [2.351, 2.411, 2.469]}, "biaxial_strain_on_(0 0 1)": {"strain_%": [-2.0, -1.0, 0.0, 1.0, 2.0], "stress_GPa": [-6.25, -3.12, 0.0, 3.17, 6.36], "volume_change_per_unit_strain": 0.6, "band_gap_eV": [3.934, 3.819, 3.708, 3.61, 3.522], "rise_of_the_valence_top_beyond_its_mean_slope_meV": [-16, -7, 0, -5, -17], "charge_+4": {"change_in_formation_energy_meV": [38, 63, 0, -169, -438], "the_same_at_the_conduction_band_meV": [942, 508, 0, -561, -1182], "mean_distance_from_Al_to_its_4_nearest_O_Å": [1.787, 1.787, 1.787, 1.786, 1.783], "mean_distance_from_N_to_its_2_nearest_O_Å": [1.242, 1.244, 1.246, 1.248, 1.25]}, "charge_+1": {"change_in_formation_energy_meV": [-72, -24, 0, -8, -44], "the_same_at_the_conduction_band_meV": [154, 87, 0, -106, -230], "mean_distance_from_Al_to_its_4_nearest_O_Å": [1.811, 1.82, 1.828, 1.837, 1.847], "mean_distance_from_N_to_its_1_nearest_O_Å": [1.325, 1.323, 1.321, 1.319, 1.317]}, "charge_-2": {"change_in_formation_energy_meV": [258, 132, 0, -123, -252], "mean_distance_from_N_to_its_2_nearest_Ti_Å": [1.832, 1.831, 1.83, 1.829, 1.828], "mean_distance_from_Al_to_its_5_nearest_O_Å": [1.916, 1.918, 1.92, 1.923, 1.926]}, "(+4/+1)_above_the_valence_band_eV": [2.241, 2.248, 2.277, 2.331, 2.409], "(+1/-2)_above_the_valence_band_eV": [2.521, 2.463, 2.411, 2.373, 2.342], "notes": ["At +2%, the two levels of the charge +1 are in reverse order, so it isn't stable at any Fermi level there."]}, "uniaxial_stress_along_[1 0 0]_unless_another_is_named": {"strain_%": [-1.0, 0.0, 1.0], "stress_GPa": [-2.52, 0.0, 2.47], "volume_change_per_unit_strain": 0.24, "band_gap_eV": [3.755, 3.708, 3.671], "rise_of_the_valence_top_beyond_its_mean_slope_meV": [-5, 0, -3], "charge_+4": {"direction": ["[1 0 0]", null, "[0 1 0]"], "change_in_formation_energy_meV": [-59, 0, -160], "the_same_at_the_conduction_band_meV": [130, 0, -307], "mean_distance_from_Al_to_its_4_nearest_O_Å": [1.789, 1.787, 1.789], "mean_distance_from_N_to_its_2_nearest_O_Å": [1.246, 1.246, 1.247]}, "charge_+1": {"direction": ["[1 0 0]", null, "[0 1 0]"], "change_in_formation_energy_meV": [-74, 0, -73], "the_same_at_the_conduction_band_meV": [-27, 0, -110], "mean_distance_from_Al_to_its_4_nearest_O_Å": [1.822, 1.828, 1.829], "mean_distance_from_N_to_its_1_nearest_O_Å": [1.321, 1.321, 1.319]}, "charge_-2": {"direction": ["[0 1 0]", null, "[1 0 0]"], "change_in_formation_energy_meV": [37, 0, -66], "mean_distance_from_N_to_its_2_nearest_Ti_Å": [1.83, 1.83, 1.83], "mean_distance_from_Al_to_its_5_nearest_O_Å": [1.917, 1.92, 1.919]}, "(+4/+1)_above_the_valence_band_eV": [2.272, 2.277, 2.306], "(+1/-2)_above_the_valence_band_eV": [2.448, 2.411, 2.413]}}, "run_times": ["HSE06 relaxation and search for lower states of the perfect supercell, in the DFT code (162 atoms): 39 s on one H200.", "HSE06 relaxation and search for lower states, in the DFT code, 3 runs (162 atoms): 38 to 45 s each on one H100.", "HSE06 relaxations and searches for lower states under strain of the perfect supercell, in the DFT code, 3 runs (162 atoms): 61 to 113 s each on one H200.", "HSE06 relaxations and searches for lower states under strain of the perfect supercell, in the DFT code (162 atoms): 71 s on one H100.", "HSE06 relaxations and searches for lower states under strain, in the DFT code, 3 runs (162 atoms): 233 to 288 s each on one H100.", "DD-r²SCAN relaxation and search for lower states of the perfect supercell, in the DFT code (162 atoms): 51 s on one H200.", "DD-r²SCAN relaxation and search for lower states, in the DFT code, 3 runs (162 atoms): 49 to 63 s each on one H100.", "r²SCAN relaxation and search for lower states of the perfect supercell, in the DFT code (162 atoms): 199 s on 8 vCPUs (AMD EPYC).", "r²SCAN relaxation and search for lower states, in the DFT code, 3 runs (162 atoms): 329 to 672 s each on 8 vCPUs (AMD EPYC, Intel Xeon)."]}